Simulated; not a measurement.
{"series": "The (100) films of CuAl2 (θ phase) with both faces ending in Al that, as cut, lies 1.09 Å above the next layer, of Al, with N on the upper face", "what_changes": "the thickness", "about": "These values are gathered from the members' own records, and the series may have further members that aren't given here. A pair of members is compared in the methods that have both. The methods disagree on it if two put it in opposite orders, each by more than any stated margin, and it's otherwise too close to tell if one is within that margin. Signs are counted likewise. A percentage is null where the mean size is within the margin. Agreement between methods doesn't show that they're right.", "quantities": [{"quantity": "the ballistic conductance per area along [001], in 1/(fΩ m²)", "methods_and_checks": ["Plane-wave DFT in VASP, for perfect, free-standing cuts through the crystal, relaxed in r²SCAN, and scaled to each other method's lattice. The cover has one atom in each repeat of the bare film, or 3.5 per nm². It's perfectly ordered, so it changes the bands but scatters nothing. Its atoms lie 4.8 Å apart, in rows that are 6.0 Å apart and run at 0° to [001] and 90° to [010]. Sizes are nominal. The ballistic conductance counts the open channels at 300 K, and isn't a resistivity. It hasn't been checked against measurements."], "members": [{"member": "0.80 nm, of Al12Cu4N", "note": "An atom moved by 0.9 Å from the bare film, so this has partly rebuilt itself, and may no longer have the named faces or the crystal's packing.", "r²SCAN": 0.524, "PBEsol": 0.518, "RPBE": 0.494}, {"member": "1.10 nm, of Al16Cu6N", "note": "An atom moved by 0.7 Å from the bare film, so this has partly rebuilt itself, and may no longer have the named faces or the crystal's packing.", "r²SCAN": 0.404, "PBEsol": 0.443, "RPBE": 0.441}], "agreement": {"margin": 0.03, "all methods": {"on_each_member's_sign": {"agree": 2, "disagree": 0}, "on_each_pair's_order": {"agree": 1, "disagree": 0}}, "PBEsol against r²SCAN": {"on_each_member's_sign": {"agree": 2, "disagree": 0}, "on_each_pair's_order": {"agree": 1, "disagree": 0}, "mean_difference": 0.0165, "mean_absolute_difference_as_percent_of_the_mean_size": 4.8, "mean_absolute_difference_in_changes_between_members_as_percent_of_their_mean_size": 37.5}, "RPBE against r²SCAN": {"on_each_member's_sign": {"agree": 2, "disagree": 0}, "on_each_pair's_order": {"agree": 1, "disagree": 0}, "mean_difference": 0.0035, "mean_absolute_difference_as_percent_of_the_mean_size": 7.2, "mean_absolute_difference_in_changes_between_members_as_percent_of_their_mean_size": 55.8}}}, {"quantity": "the ballistic conductance per area along [010], in 1/(fΩ m²)", "methods_and_checks": ["Plane-wave DFT in VASP, for perfect, free-standing cuts through the crystal, relaxed in r²SCAN, and scaled to each other method's lattice. The cover has one atom in each repeat of the bare film, or 3.5 per nm². It's perfectly ordered, so it changes the bands but scatters nothing. Its atoms lie 4.8 Å apart, in rows that are 6.0 Å apart and run at 0° to [001] and 90° to [010]. Sizes are nominal. The ballistic conductance counts the open channels at 300 K, and isn't a resistivity. It hasn't been checked against measurements."], "members": [{"member": "0.80 nm, of Al12Cu4N", "note": "An atom moved by 0.9 Å from the bare film, so this has partly rebuilt itself, and may no longer have the named faces or the crystal's packing.", "r²SCAN": 0.549, "PBEsol": 0.534, "RPBE": 0.515}, {"member": "1.10 nm, of Al16Cu6N", "note": "An atom moved by 0.7 Å from the bare film, so this has partly rebuilt itself, and may no longer have the named faces or the crystal's packing.", "r²SCAN": 0.438, "PBEsol": 0.452, "RPBE": 0.437}], "agreement": {"margin": 0.03, "all methods": {"on_each_member's_sign": {"agree": 2, "disagree": 0}, "on_each_pair's_order": {"agree": 1, "disagree": 0}}, "PBEsol against r²SCAN": {"on_each_member's_sign": {"agree": 2, "disagree": 0}, "on_each_pair's_order": {"agree": 1, "disagree": 0}, "mean_difference": -0.0005, "mean_absolute_difference_as_percent_of_the_mean_size": 2.9, "mean_absolute_difference_in_changes_between_members_as_percent_of_their_mean_size": 26.1}, "RPBE against r²SCAN": {"on_each_member's_sign": {"agree": 2, "disagree": 0}, "on_each_pair's_order": {"agree": 1, "disagree": 0}, "mean_difference": -0.0175, "mean_absolute_difference_as_percent_of_the_mean_size": 3.5, "mean_absolute_difference_in_changes_between_members_as_percent_of_their_mean_size": 29.7}}}, {"quantity": "the adsorption energy over half a molecule, in eV", "methods_and_checks": ["Plane-wave DFT in VASP, for perfect, free-standing cuts through the crystal, relaxed in r²SCAN, and scaled to each other method's lattice. The cover has one atom in each repeat of the bare film, or 3.5 per nm². It's perfectly ordered, so it changes the bands but scatters nothing. Its atoms lie 4.8 Å apart, in rows that are 6.0 Å apart and run at 0° to [001] and 90° to [010]. Sizes are nominal. The ballistic conductance counts the open channels at 300 K, and isn't a resistivity. It hasn't been checked against measurements."], "members": [{"member": "0.80 nm, of Al12Cu4N", "note": "An atom moved by 0.9 Å from the bare film, so this has partly rebuilt itself, and may no longer have the named faces or the crystal's packing.", "r²SCAN": -1.27, "PBEsol": -1.12, "RPBE": -0.65}, {"member": "1.10 nm, of Al16Cu6N", "note": "An atom moved by 0.7 Å from the bare film, so this has partly rebuilt itself, and may no longer have the named faces or the crystal's packing.", "r²SCAN": -1.47, "PBEsol": -1.27, "RPBE": -0.91}], "agreement": {"margin": 0.03, "all methods": {"on_each_member's_sign": {"agree": 2, "disagree": 0}, "on_each_pair's_order": {"agree": 1, "disagree": 0}}, "PBEsol against r²SCAN": {"on_each_member's_sign": {"agree": 2, "disagree": 0}, "on_each_pair's_order": {"agree": 1, "disagree": 0}, "mean_difference": 0.175, "mean_absolute_difference_as_percent_of_the_mean_size": 12.8, "mean_absolute_difference_in_changes_between_members_as_percent_of_their_mean_size": 25.0}, "RPBE against r²SCAN": {"on_each_member's_sign": {"agree": 2, "disagree": 0}, "on_each_pair's_order": {"agree": 1, "disagree": 0}, "mean_difference": 0.59, "mean_absolute_difference_as_percent_of_the_mean_size": 43.1, "mean_absolute_difference_in_changes_between_members_as_percent_of_their_mean_size": 30.0}}}]}